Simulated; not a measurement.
{"property": "ideal strength in uniaxial strain", "host": "InAs", "host_structure": "zinc-blende", "load": "uniaxial strain normal to (1 1 0)", "series": ["Ideal strengths of zinc-blende InAs", "The ideal strength of zinc-blende crystals in uniaxial strain normal to (1 1 0)"], "definition": "The crystal is stretched along z, the normal to (1 1 0), with that plane's lattice held, as in a film on a rigid substrate. Its atoms relax, and its planes may slide. The x axis is along [0 0 1]. The ideal strength is the first peak of the true stress against the engineering strain, along a path that keeps the cell's periodicity and the symmetry that the load leaves. It is an upper bound for a crystal with no defects, and real ones usually fail far below it.", "method": "r²SCAN, PBEsol and RPBE each relaxed the crystal and followed its own path, in VASP 6.6.1 (a patched build), in a cell of 2 atoms with 4,096 k-points and Gaussian smearing of 0.1 eV. All values are from plane waves to 600 eV and the PAW datasets In_d_GW and As_d. Stresses were corrected for the basis's Pulay stress. An optimiser of ours relaxed whatever the load's symmetry leaves free, until what was left should change the stress by about 1% or 0.02 GPa, though a point, even the peak, can be some 6% high where the crystal is about to give way. The highest point was then nudged, within that symmetry, and relaxed again more tightly. A fall of under 2% or 0.03 GPa isn't counted as a peak. The peak is the highest calculated point, so its strain can be off by half a step, and its stress can be about 2% low. HSE06 is a single point at r²SCAN's peak, on 125 k-points. Its stress is the slope of its energy along that path, with r²SCAN's change to the finer mesh added, so it only estimates its own peak. The runs had no spin, and at the highest stress a start from parallel moments found no lower state. r²SCAN's path was tested near its highest stress, and further back if it was unstable there. The test took the phonons by finite displacements (Phonopy), at the 16 wavevectors of a supercell of 32 atoms with 32 k-points, and long waves in every direction from the elastic constants under that stress. It misses instabilities at other wavevectors, and any that has healed by that strain. Wavevectors are in the conventional cell's reciprocal vectors. Gaps are those on the k-mesh. There is no spin–orbit coupling, zero-point motion or temperature.", "known_errors": "Values of this sort haven't been checked against measurements. In a sample of cases, a finer k-mesh with less smearing moved most peaks by under 1%, but several metals' by up to 7%. Where a curve pauses, the mesh can also decide whether that pause counts as the first peak, and so change the value severalfold. Single points in a second code, our DFT code, on the same structures gave most peak stresses within 2%, and all over 1 GPa within 6%. Where PBEsol's peak was estimated in the same way as HSE06's, as a test, it missed that functional's own by 1% at the median, but by over 10% in a few cases.", "peak_stress_GPa": {"r2SCAN": 11.3, "PBEsol": 11.1, "RPBE": 8.4, "HSE06": 11.4}, "agreement": "The methods span 3 GPa, or 28% of their mean size.", "strain_at_the_peak_percent": {"r2SCAN": 24.0, "PBEsol": 24.0, "RPBE": 24.0}, "how_the_path_ends": {"r2SCAN, PBEsol and RPBE": "The stress passes through a smooth peak."}, "earlier_instability": "In r²SCAN no tested phonon or long wave is clearly unstable at a strain of 21.0%, where the stress is 98% of its highest.", "peak_stress_over_modulus_under_this_load_r2SCAN": 0.111, "unstrained_crystal": {"space_group": "F-43m (216)", "conventional_cell_to_which_the_indices_refer": {"r2SCAN": {"a_ang": 6.11}, "PBEsol": {"a_ang": 6.086}, "RPBE": {"a_ang": 6.255}}, "modulus_under_this_load_from_the_elastic_constants_r2SCAN_GPa": 102, "the_same_from_a_parabola_through_the_path's_first_three_points_r2SCAN_GPa": 100, "structure_r2SCAN": {"cell_ang": [[3.055, -2.16, 2.16], [3.055, 2.16, 2.16], [0.0, 0.0, 4.32]], "atoms_ang": ["In 0.000 0.000 0.000", "As 1.528 0.000 2.160"]}}, "path_r2SCAN": {"columns": ["strain_percent", "stress_GPa", "energy_meV_per_atom", "volume_change_percent", "the_In–As_bond_that_stretches_most_ang", "gap_eV"], "rows": ["0.0 | 0.01 | 0.0 | 0.0 | 2.646 | 0.0", "1.2 | 1.18 | 1.3 | 1.2 | 2.66 | 0.0", "3.0 | 2.85 | 7.8 | 3.0 | 2.684 | 0.0", "6.0 | 5.25 | 29.6 | 6.0 | 2.725 | 0.0", "9.0 | 7.21 | 63.1 | 9.0 | 2.771 | 0.0", "12.0 | 8.74 | 105.8 | 12.0 | 2.821 | 0.0", "15.0 | 9.89 | 155.8 | 15.0 | 2.874 | 0.0", "18.0 | 10.7 | 210.8 | 18.0 | 2.927 | 0.06", "21.0 | 11.2 | 269.2 | 21.0 | 2.983 | 0.08", "24.0 | 11.3 | 329.2 | 24.0 | 3.047 | 0.09", "27.0 | 11.3 | 389.7 | 27.0 | 3.11 | 0.11", "30.0 | 11.1 | 449.4 | 30.0 | 3.173 | 0.12"]}, "tests_of_stability_r2SCAN": {"columns": ["strain_percent", "lowest_phonon", "stiffness_of_the_softest_long_wave_GPa"], "rows": ["21.0 | 0.65 THz at q = (0, 0, 1) | 7.2"]}, "path_PBEsol_strain_percent_and_stress_GPa": "0.0 -0.01; 1.2 1.11; 3.0 2.71; 6.0 5.02; 9.0 6.92; 12.0 8.41; 15.0 9.55; 18.0 10.3; 21.0 10.9; 24.0 11.1; 27.0 11.1; 30.0 10.9; 33.0 10.5", "path_RPBE_strain_percent_and_stress_GPa": "0.0 0.0; 1.2 0.96; 3.0 2.23; 6.0 4.1; 9.0 5.58; 12.0 6.72; 15.0 7.52; 18.0 8.06; 21.0 8.34; 24.0 8.4; 27.0 8.28; 30.0 8.0", "at_the_highest_stress_r2SCAN": {"space_group": "Imm2 (44)", "stresses_xx_yy_zz_yz_xz_xy_GPa_tension_positive": [4.83, 2.2, 11.3, 0.0, 0.0, 0.0], "bonds_in_the_cell_with_their_lengths_unstrained_and_here_ang": ["2 In–As: 2.65 to 3.05", "2 In–As: 2.65 to 2.69"], "structure": {"cell_ang": [[3.055, -2.16, 2.679], [3.055, 2.16, 2.679], [0.0, 0.0, 5.357]], "atoms_ang": ["In 0.037 0.000 0.000", "As 1.490 0.000 2.679"]}}, "gaps_there_on_HSE06's_mesh_eV": {"HSE06": 0.32, "r2SCAN": 0.17}, "run_times": ["r²SCAN relaxation of the crystal, in VASP (2 atoms): 173 s on 16 vCPUs (AMD EPYC).", "r²SCAN relaxations along the path, in VASP, 2 runs (2 atoms): 1,202 to 1,411 s each on 16 vCPUs (AMD EPYC, Intel Xeon).", "r²SCAN single point at the peak, and a trial of moments, in VASP (2 atoms): 578 s on 16 vCPUs (AMD EPYC).", "HSE06 single point at the peak, in VASP (2 atoms): 648 s on 32 vCPUs (Intel Xeon).", "r²SCAN single point at the peak, in VASP (2 atoms): 30 s on 16 vCPUs (Intel Xeon).", "r²SCAN phonons and stiffness of the unstrained crystal, in VASP (32 atoms): 4,674 s on 32 vCPUs (AMD EPYC).", "r²SCAN phonons and stiffness of the strained crystal, in VASP (32 atoms): 6,083 s on 32 vCPUs (AMD EPYC).", "PBEsol relaxation of the crystal, in VASP (2 atoms): 38 s on 16 vCPUs (AMD EPYC).", "PBEsol relaxations along the path, in VASP (2 atoms): 755 s on 16 vCPUs (Intel Xeon).", "RPBE relaxation of the crystal, in VASP (2 atoms): 62 s on 16 vCPUs (AMD EPYC).", "RPBE relaxations along the path, in VASP (2 atoms): 920 s on 16 vCPUs (AMD EPYC)."]}